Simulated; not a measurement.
{"formula": "Cs4InSbBr12", "space_group": "P4/mmm", "property": "orbital make-up of the electronic states", "method": {"name": "r²SCAN+rVV10, with Löwdin's projections of the states", "program": "our DFT code", "known_error": "In our tests on 61 crystals, our DFT code and VASP agreed within 0.05 eV on a centre and 1 point on a share nine times in ten, but another choice of orbitals often changes a share by 10 to 60% of itself, and typically moves a centre by 0.1 eV, or by 0.3 for an early metal's d and 0.7 for a metal's p."}, "notes": ["Our DFT code projects the states on free atoms' orbitals, made orthogonal by Löwdin's method, and our own script averages over energy, so counts and shares are approximate.", "A shell's centre is the mean energy of the middle 80% of its filled states, over all its element's atoms, and its marks are the means around their 10% and 90% points. Its count includes its share of the bonds, so a formally empty shell has one too.", "Energies are from the valence-band top, and states are counted down to −17 eV. A shell may have gaps between its marks, so its centre is a mean and needn't be a level. Weight in a distant band can pull a mark far out, and the centre too.", "The shares of the highest filled and the lowest empty state are means over any states that are degenerate with them. Those within 0.3 eV can differ, since a flatter band nearby can outweigh that state.", "The rest of the states lies in shells that aren't named, such as most elements' outer s, or in no orbital, as between the atoms. Most metals' empty p shells aren't projected on, so their neighbours' counts and shares take in part of that weight.", "The empty d shell of Cs isn't projected on, so the other atoms' shares take in part of that weight.", "These states are calculated without spin–orbit coupling, which would split Br 4p, Cs 5p, In 5p and Sb 5p."], "caution": "The crystal's structure or ground state is in some doubt; see the notes after the results.", "values": {"filled_shells": {"Cs 5p": {"electrons_per_atom": 6.0, "centre_eV": -6.75, "lower_mark_eV": -6.8, "upper_mark_eV": -6.6}, "In 5s": {"electrons_per_atom": 0.9, "centre_eV": -5.27, "lower_mark_eV": -12.8, "upper_mark_eV": -4.5}, "In 5p": {"electrons_per_atom": 1.5, "centre_eV": null, "lower_mark_eV": null, "upper_mark_eV": -1.9}, "Sb 5s": {"electrons_per_atom": 1.4, "centre_eV": -10.51, "lower_mark_eV": -15.8, "upper_mark_eV": -9.3}, "Sb 5p": {"electrons_per_atom": 2.4, "centre_eV": null, "lower_mark_eV": null, "upper_mark_eV": -4.6}, "Br 4p": {"electrons_per_atom": 5.4, "centre_eV": -1.6, "lower_mark_eV": -3.7, "upper_mark_eV": -0.4}}, "shares_within_0.3_eV_of_the_valence_band_top_percent": {"Br 4p": 99, "the rest": 1}, "shares_within_0.3_eV_of_the_conduction_band_bottom_percent": {"Br 4p": 71, "Sb 5s": 26, "In 5s": 1, "the rest": 3}, "shares_of_the_highest_filled_state_percent": {"Br 4p": 100}, "shares_of_the_lowest_empty_state_percent": {"Br 4p": 67, "Sb 5s": 26, "In 5s": 3, "the rest": 5}}, "structure": {"cell": {"a": 7.667, "c": 10.587}, "sites": [["Cs", "4i", 0, 0.5, 0.2335], ["In", "1a", 0, 0, 0], ["Sb", "1d", 0.5, 0.5, 0.5], ["Br", "2g", 0, 0, 0.2574], ["Br", "2h", 0.5, 0.5, 0.2565], ["Br", "4j", 0.2473, 0.2473, 0], ["Br", "4k", 0.2612, 0.2612, 0.5]], "relaxed_in": "r²SCAN+rVV10", "starting_structure": "a guess, made by putting other elements into another crystal's structure, and relaxing or resizing it with learned potentials"}, "ground_state": {"method": "r²SCAN+rVV10", "program": "our DFT code", "energy_above_hull_meV_per_atom": 0, "magnetic_order": "none"}, "notes_on_the_results": {"notes": ["Part of In 5p lies far down, among the s bands, which pull its lower mark down to −13.5 eV, and can pull its centre too, which comes out at −6.03 eV, so neither is given as a value.", "Part of Sb 5p lies far down, among the s bands, which pull its lower mark down to −14.9 eV, and can pull its centre too, which comes out at −6.60 eV, so neither is given as a value.", "The highest energy at which Cs 5p holds most of the states is −6.65 eV, and the next band begins 1.65 eV above that.", "The remaining notes are on the crystal's structure and ground state.", "In r²SCAN+rVV10, a gap as narrow as this crystal's is often half the real one, or less."]}, "run_times": {"this_property": ["Our DFT code, r²SCAN+rVV10 single point with density of states (18 atoms, 48 k-points, 384-point k-mesh for the density of states): 18 s on 16 vCPUs (AMD EPYC)."]}}